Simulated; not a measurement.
{"property": "nucleation of a metal on a surface: a small cluster, flat against heaped", "metal": "Ag", "atoms": 5, "substrate": "graphene", "series": ["Ag clusters on graphene, by the number of atoms", "Clusters of 5 atoms on graphene, by the metal", "Clusters of 5 Ag atoms, by the substrate"], "slab": "It's one free-standing layer. Its cell has 50 atoms.", "method": "Plane-wave PAW DFT, with a dipole correction, a 4×4 k-mesh and 0.05 eV of Gaussian smearing, from which the energies are extrapolated to none. r²SCAN+rVV10 (cutoff 450 eV) chose the structures. PBEsol (420 eV) and rev-vdW-DF2 (420 eV) relaxed those again wherever they give a value, with no wider search. Each of these has its own lattice constant. In the DFT code each final energy had a search for lower electronic states with collinear spins, which doesn't try every magnetic order. There is no spin–orbit, zero-point or thermal term, and no vibrations were calculated. The free atom is in each method's lowest state, which needn't be the real atom's.", "search": "The learned potentials PET-MAD-S v1.6.0 and PET-OMat-S v1.0.0 (with D3) and a third one relaxed 486 random, grown and altered starts, and any that split or came within 4.3 Å of its periodic image was dropped. r²SCAN+rVV10 at 450 eV on a 2×2 k-mesh shifted off Γ began to relax 18 of their low structures, and went on with 8, of which 4 had the full settings. A potential also chose some of the relaxations' steps, but every structure here ends on DFT's own forces (at most 0.06 eV/Å, or 0.08 in the other relaxed methods).", "definitions": "A cluster is heaped if an atom sits on top of others, or stands over 1.2 Å above one and clearly further from the slab, so an upright one counts. Any other is called flat, and can be tilted, puckered or even three-dimensional. Either may be a saddle. One under which a bond of the slab has parted counts apart, as reacted. Reactions, alloying and defects weren't searched for. But for their difference, the energies are of the lower of flat and heaped, and a positive binding is a gain.", "known_errors": "This method missed our own marks against measurements. In r²SCAN+rVV10, dimers' binding on metals had a median error of 47% (0.09 eV; always guessing the measured median gives 34%), too strong in 6 of 14, with the right sign in 10 of 11 changes over 0.1 eV. Lone atoms' binding, nearly all on metals, had a median error of 26% (0.53 eV; always guessing the measured median gives 15%), too strong in 21 of 26, with the right sign in 48 of 62 changes over 0.1 eV. Whether the flat cluster of six is the lower gave the observed wetting in 50 of 59 pairs, and wrongly said 'wets' in 9 and 'does not wet' in 0, while guessing that metals alone are wetted gets 50. No nitride, silica or passivated face was among these. A search of twice the effort from another seed, on 25 random pairs of this sort, ended over 0.1 eV lower for 8 of 129 structures and as much higher for 1 (by at most 1.2 eV, or 11% of that one's binding against free atoms). It found 6 forms that the first hadn't, and missed 3. With a denser mesh (and a metal one layer thicker) or a wider sheet, the binding per atom of 12 clusters of four against free atoms moved by at most 0.09 eV (2%). Heaped less flat moved by at most 0.11 eV (10% of its mean size), but for one case whose new search missed the lowest heap, by 2.0 eV.", "doubts": ["Some of these results are doubtful; see the notes after them."], "energies_eV": {"heaped less flat, for the whole cluster (positive if flat is lower)": {"r²SCAN+rVV10": 0.06, "PBEsol": -0.14, "rev-vdW-DF2": 0.18}, "binding per atom, against lone adatoms": {"r²SCAN+rVV10": 1.3, "PBEsol": 1.43, "rev-vdW-DF2": 1.23}, "binding of the last atom, against a lone adatom": {"r²SCAN+rVV10": 1.74, "PBEsol": 1.75, "rev-vdW-DF2": 1.56}, "energy per atom over the bulk metal": {"r²SCAN+rVV10": 1.59, "PBEsol": 1.55, "rev-vdW-DF2": 1.35}, "binding per atom, against free atoms": {"r²SCAN+rVV10": 1.58, "PBEsol": 1.53, "rev-vdW-DF2": 1.42}, "binding against two clusters, of 3 and 2 atoms": {"r²SCAN+rVV10": 1.71, "PBEsol": 1.6, "rev-vdW-DF2": 1.58}}, "agreement_on_the_sign": {"heaped less flat, for the whole cluster (positive if flat is lower)": "the methods disagree", "binding per atom, against lone adatoms": "all 3 methods agree"}, "structures_in_r²SCAN+rVV10": {"surface_cell_ang": [[12.27, 0.0], [6.14, 10.63]], "flat": {"shape": "planar", "raised_atoms": 0, "distances_between_neighbours_ang": [2.66, 2.66, 2.67, 2.67, 2.72, 2.72, 2.72], "each_atom's_nearest_in_the_slab_ang": ["C 3.24", "C 3.51", "C 3.24", "C 3.24", "C 3.24"], "heights_over_the_clean_slab's_highest_atom_but_H_ang": [3.14, 3.31, 3.15, 3.14, 3.15], "largest_move_of_a_slab_atom_but_H_ang": 0.07, "bader_charge_e": 0.08, "atoms'_Hirshfeld_moments_muB": [0.2, 0.2, 0.1, 0.2, 0.1], "moment_of_the_cell_muB": 1.0, "work_function_eV": 4.29, "binding_within_the_cluster_lifted_off_and_frozen_eV": 6.97, "binding_of_that_frozen_cluster_to_the_slab_eV": 0.92, "distance_to_its_periodic_image_ang": 7.6, "atoms_from_its_middle_ang": ["Ag 1.41 -1.36 -0.03", "Ag -0.94 0.00 0.13", "Ag -0.93 -2.65 -0.03", "Ag 1.40 1.36 -0.04", "Ag -0.93 2.65 -0.02"], "nearest_slab_atoms_ang": ["C -0.38 -2.84 -3.22", "C 2.07 1.41 -3.21", "C 2.07 -1.42 -3.21", "C -0.38 2.83 -3.22", "C 0.84 0.71 -3.25", "C 0.84 -0.71 -3.25", "C -1.61 -3.54 -3.18", "C -1.61 3.54 -3.19", "C -0.38 -1.42 -3.25", "C -0.38 1.42 -3.25", "C -1.61 0.71 -3.24", "C -1.61 -0.71 -3.24", "C 2.07 2.83 -3.19", "C 2.07 -2.84 -3.19", "C -2.84 -2.84 -3.18", "C -2.84 2.83 -3.18", "C 3.30 0.71 -3.19", "C 0.85 -3.55 -3.19", "C 3.30 -0.71 -3.19"]}, "heaped": {"shape": "planar", "raised_atoms": 2, "distances_between_neighbours_ang": [2.63, 2.63, 2.67, 2.67, 2.76, 2.76, 2.79], "each_atom's_nearest_in_the_slab_ang": ["C 4.89", "C 4.89", "C 2.64, C 2.82, C 2.88", "C 2.64, C 2.82, C 2.88", "C 2.66, C 2.66"], "heights_over_the_clean_slab's_highest_atom_but_H_ang": [4.81, 4.81, 2.57, 2.57, 2.53], "largest_move_of_a_slab_atom_but_H_ang": 0.06, "bader_charge_e": 0.46, "atoms'_Hirshfeld_moments_muB": [0.1, 0.1, 0.0, 0.0, 0.0], "moment_of_the_cell_muB": 0.3, "work_function_eV": 3.5, "binding_within_the_cluster_lifted_off_and_frozen_eV": 6.91, "binding_of_that_frozen_cluster_to_the_slab_eV": 0.93, "distance_to_its_periodic_image_ang": 7.9, "atoms_from_its_middle_ang": ["Ag -0.03 1.39 1.35", "Ag 0.03 -1.39 1.35", "Ag -0.07 2.76 -0.89", "Ag 0.07 -2.76 -0.89", "Ag 0.00 0.00 -0.93"], "nearest_slab_atoms_ang": ["C 0.01 3.54 -3.41", "C 0.00 -3.55 -3.41", "C 0.01 0.71 -3.49", "C 0.01 -0.71 -3.49", "C -1.23 2.83 -3.46", "C 1.24 -2.84 -3.46", "C -1.23 -2.84 -3.46", "C 1.24 2.83 -3.46", "C -1.23 1.42 -3.50", "C 1.24 -1.42 -3.50", "C 1.24 1.42 -3.51", "C -1.23 -1.42 -3.51", "C 0.01 4.96 -3.41", "C 0.01 -4.97 -3.41"]}}, "lone_adatom": {"binding_against_the_free_atom_eV": {"r²SCAN+rVV10": 0.27, "PBEsol": 0.1, "rev-vdW-DF2": 0.18}, "in_r²SCAN+rVV10": {"each_atom's_nearest_in_the_slab_ang": ["C 2.76, C 3.09, C 3.12, C 3.13"], "heights_over_the_clean_slab's_highest_atom_but_H_ang": [2.77], "largest_move_of_a_slab_atom_but_H_ang": 0.02, "bader_charge_e": 0.02, "atoms'_Hirshfeld_moments_muB": [0.9], "moment_of_the_cell_muB": 1.0, "work_function_eV": 4.39}}, "free_atom's_unpaired_electrons": {"r²SCAN+rVV10": 1.0, "PBEsol": 1.0, "rev-vdW-DF2": 1.0}, "bulk_metal_cohesive_energy_eV": {"r²SCAN+rVV10": 3.17, "PBEsol": 3.09, "rev-vdW-DF2": 2.77}, "clean_slab_in_r²SCAN+rVV10": {"work_function_eV": 4.27}, "other_runs": "Those of the lone adatom, the clean slab and the other references are in this pair's record of two atoms, and each smaller cluster's in its own.", "notes_on_the_results": {"doubts": ["The program questioned the state or energy of the flat cluster in r²SCAN+rVV10 (unconfirmed_state) and the flat cluster in rev-vdW-DF2 (unconfirmed_state)."]}, "run_times": ["relaxations with a learned potential, and not DFT, 5 runs (55 atoms): 1 to 23 s each on one shared H100.", "search for a cluster's structures on the learned potential PET-MAD-S v1.6.0 (55 atoms): 219 s on 8 vCPUs (Intel Xeon).", "search for a cluster's structures on the learned potential PET-OMat-S v1.0.0 (55 atoms): 162 s on 8 vCPUs (Intel Xeon).", "r²SCAN+rVV10 points of a first look at a cluster, in the DFT code, 6 runs (55 atoms): 50 to 324 s each on 8 vCPUs (AMD EPYC, Intel Xeon).", "r²SCAN+rVV10 points of a first look at a cluster (first steps chosen on PET-OMat-S v1.0.0, corrected to them), in the DFT code, 8 runs (55 atoms): 57 to 198 s each on 8 vCPUs (AMD EPYC, Intel Xeon).", "r²SCAN+rVV10 points of a first look at a cluster (first steps chosen on PET-MAD-S v1.6.0, corrected to them), in the DFT code, 4 runs (55 atoms): 66 to 158 s each on 8 vCPUs (AMD EPYC, Intel Xeon).", "r²SCAN+rVV10 points that relax a cluster (first steps chosen on PET-OMat-S v1.0.0, corrected to them), in the DFT code, 2 runs (55 atoms): 72 to 96 s each on 8 vCPUs (Intel Xeon).", "r²SCAN+rVV10 points that relax a cluster, in the DFT code, 2 runs (55 atoms): 106 to 123 s each on 8 vCPUs (AMD EPYC).", "r²SCAN+rVV10 points that relax a cluster (first steps chosen on PET-MAD-S v1.6.0, corrected to them), in the DFT code (55 atoms): 32 s on 8 vCPUs (AMD EPYC).", "r²SCAN+rVV10 points that relax a cluster, with the search for lower states, in the DFT code, 3 runs (55 atoms): 219 to 346 s each on 16 vCPUs (AMD EPYC, Intel Xeon).", "r²SCAN+rVV10 points that relax a cluster, with the search for lower states (first steps chosen on PET-OMat-S v1.0.0, corrected to them), in the DFT code (55 atoms): 205 s on 16 vCPUs (AMD EPYC).", "PBEsol points that relax a cluster, with the search for lower states, in the DFT code, 2 runs (55 atoms): 417 to 676 s each on 16 vCPUs (Intel Xeon).", "rev-vdW-DF2 points that relax a cluster, with the search for lower states, in the DFT code, 2 runs (55 atoms): 124 to 167 s each on 16 vCPUs (AMD EPYC).", "r²SCAN+rVV10 single points of a cluster lifted off its slab, with the search for lower states, in the DFT code, 2 runs (5 atoms): 56 to 64 s each on 8 vCPUs (AMD EPYC)."]}